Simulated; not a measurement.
{"series": "Paramagnetic pairs with an interstitial H in 3C-SiC, at the charge +1", "what_changes": "its partner (a small v is a vacancy)", "about": "These values are gathered from the members' own records, and the series may have further members that aren't given here. A pair of members is compared in the methods that have both. The methods disagree on it if two put it in opposite orders, each by more than any stated margin, and it's otherwise too close to tell if one is within that margin. Signs are counted likewise. A percentage is null where the mean size is within the margin. Agreement between methods doesn't show that they're right.", "quantities": [{"quantity": "the principal hyperfine coupling of ¹³C, for the shell and along the axis where it's largest in HSE06, in MHz", "methods_and_checks": ["These are calculated by DFT in VASP, in HSE06, a dielectric-dependent PBE0, r²SCAN and PBEsol, all at HSE06's static structure, with no spin–orbit coupling. Even in the hybrids, a small isotropic part can be off by tens of per cent or more for that reason, as each record's tests on radicals show. Each cell has one k-point. For the same spin density a coupling goes as 1/S. Against measured couplings, HSE06's median error in size was 7% for nuclei other than transition-metal guests' own, which passed our check, and 39% for those, which missed it: d³ and d⁵ ions were too small, and the d⁷ and d⁸ ions of Co, Ni and Cu too large."], "members": [{"member": "B_C, S = 1/2", "note": "its own record has a further note; its spin is spread widely", "HSE06": 26.0}, {"member": "P_Si, S = 1/2", "note": "its own record has a further note; never the lowest charge", "HSE06": 51.5, "DD-PBE0": 49.8, "r²SCAN": 53.0}]}, {"quantity": "the principal hyperfine coupling of ²⁹Si, for the shell and along the axis where it's largest in HSE06, in MHz", "methods_and_checks": ["These are calculated by DFT in VASP, in HSE06, a dielectric-dependent PBE0, r²SCAN and PBEsol, all at HSE06's static structure, with no spin–orbit coupling. Even in the hybrids, a small isotropic part can be off by tens of per cent or more for that reason, as each record's tests on radicals show. Each cell has one k-point. For the same spin density a coupling goes as 1/S. Against measured couplings, HSE06's median error in size was 7% for nuclei other than transition-metal guests' own, which passed our check, and 39% for those, which missed it: d³ and d⁵ ions were too small, and the d⁷ and d⁸ ions of Co, Ni and Cu too large."], "members": [{"member": "B_C, S = 1/2", "note": "its own record has a further note; its spin is spread widely", "HSE06": 21.6}, {"member": "P_Si, S = 1/2", "note": "its own record has a further note; never the lowest charge", "HSE06": -40.1, "DD-PBE0": -39.1, "r²SCAN": -38.4}]}]}